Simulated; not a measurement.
{"series": "The size of Te on a site of O in crystals with a gap, at the charge +2", "what_changes": "the host", "about": "These values are gathered from the members' own records, and the series may have further members that aren't given here. A pair of members is compared in the methods that have both. The methods disagree on it if two put it in opposite orders, each by more than any stated margin, and it's otherwise too close to tell if one is within that margin. Signs are counted likewise. A percentage is null where the mean size is within the margin. Agreement between methods doesn't show that they're right.", "quantities": [{"quantity": "the relaxation volume with the Fermi level tied to the conduction band's edge, in Å³", "methods_and_checks": ["Plane-wave PAW DFT, from supercells' stresses, with each method on its own lattice. Against measurements, and as a share of their mean size, HSE06 missed the volumes of 12 dopants in Si, Ge, GaAs and diamond by 20% on average, the pressure shifts of 16 levels in Si, Ge, GaAs and InP by 19%, and the traceless dipoles of 6 defects in Si and diamond by 26%, with every clear sign right. Most of those levels' shifts are largely the band's own. No other host was checked, and so no oxide or nitride."], "members": [{"member": "bixbyite In2O3", "HSE06": 35.7, "DD-r²SCAN": 34.3, "r²SCAN": 34.9}, {"member": "monoclinic HfO2", "HSE06": 15.2, "DD-r²SCAN": 16.4, "r²SCAN": 16.2}, {"member": "monoclinic ZrO2", "HSE06": 17.5, "DD-r²SCAN": 20.3, "r²SCAN": 20.8}, {"member": "β-Ga2O3", "HSE06": 33.5, "DD-r²SCAN": 32.4, "r²SCAN": 32.7}], "agreement": {"margin": 0.7, "all methods": {"on_each_member's_sign": {"agree": 4, "disagree": 0}, "on_each_pair's_order": {"agree": 6, "disagree": 0}}, "DD-r²SCAN against HSE06": {"on_each_member's_sign": {"agree": 4, "disagree": 0}, "on_each_pair's_order": {"agree": 6, "disagree": 0}, "mean_difference": 0.375, "mean_absolute_difference_as_percent_of_the_mean_size": 6.4, "mean_absolute_difference_in_changes_between_members_as_percent_of_their_mean_size": 19.2}, "r²SCAN against HSE06": {"on_each_member's_sign": {"agree": 4, "disagree": 0}, "on_each_pair's_order": {"agree": 6, "disagree": 0}, "mean_difference": 0.675, "mean_absolute_difference_as_percent_of_the_mean_size": 5.8, "mean_absolute_difference_in_changes_between_members_as_percent_of_their_mean_size": 18.2}}}]}